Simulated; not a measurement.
{"series": "Ordered monolayers: R = 11-aminoundecyl; bare Co(0001); 3.81 molecules per nm²", "what_changes": "the head", "about": "These values are gathered from the members' own records, and the series may have further members that aren't given here. A pair of members is compared in the methods that have both. The methods disagree on it if two put it in opposite orders, each by more than any stated margin, and it's otherwise too close to tell if one is within that margin. Signs are counted likewise. A percentage is null where the mean size is within the margin. Agreement between methods doesn't show that they're right.", "quantities": [{"quantity": "the energy of the equation, per molecule, in eV", "methods_and_checks": ["Plane-wave PAW DFT in VASP 6.6.1, at 0 K with no vibrations. rev-vdW-DF2 relaxed the structures, and r²SCAN+rVV10, optB88-vdW and BEEF-vdW are single points on those. These calculations missed our marks against measured monolayers, as their changes of work function are off by 69 to 87%, mostly too negative, and their energies are unchecked. A second, harder search of 55 random layers found a packing over 0.1 eV lower for 3 of them, by up to 0.3 eV (16%). It moved their changes of work function, which depend strongly on the packing, by about 0.14 eV (12%) on average, and by up to 1.6 eV."], "members": [{"member": "R–COOH → RCOO* + ½ H₂", "rev-vdW-DF2": -1.99, "r²SCAN+rVV10": -2.05, "optB88-vdW": -2.46, "BEEF-vdW": -1.6}, {"member": "R–PO(OH)₂ → RPO₃H* + ½ H₂", "rev-vdW-DF2": -2.55, "r²SCAN+rVV10": -2.84, "optB88-vdW": -3.07, "BEEF-vdW": -1.63}, {"member": "R–SH → RS* + ½ H₂", "rev-vdW-DF2": -2.67, "r²SCAN+rVV10": -2.71, "optB88-vdW": -2.98, "BEEF-vdW": -1.97}], "agreement": {"margin": 0.1, "all methods": {"on_each_member's_sign": {"agree": 3, "disagree": 0}, "on_each_pair's_order": {"agree": 1, "disagree": 1, "too_close_to_tell": 1}}, "r²SCAN+rVV10 against rev-vdW-DF2": {"on_each_member's_sign": {"agree": 3, "disagree": 0}, "on_each_pair's_order": {"agree": 2, "disagree": 1}, "mean_difference": -0.13, "mean_absolute_difference_as_percent_of_the_mean_size": 5.4, "mean_absolute_difference_in_changes_between_members_as_percent_of_their_mean_size": 36.8}, "optB88-vdW against rev-vdW-DF2": {"on_each_member's_sign": {"agree": 3, "disagree": 0}, "on_each_pair's_order": {"agree": 2, "disagree": 0, "too_close_to_tell": 1}, "mean_difference": -0.433, "mean_absolute_difference_as_percent_of_the_mean_size": 18.0, "mean_absolute_difference_in_changes_between_members_as_percent_of_their_mean_size": 30.9}, "BEEF-vdW against rev-vdW-DF2": {"on_each_member's_sign": {"agree": 3, "disagree": 0}, "on_each_pair's_order": {"agree": 2, "disagree": 0, "too_close_to_tell": 1}, "mean_difference": 0.67, "mean_absolute_difference_as_percent_of_the_mean_size": 27.9, "mean_absolute_difference_in_changes_between_members_as_percent_of_their_mean_size": 77.9}}}, {"quantity": "the change of work function, in eV", "methods_and_checks": ["Plane-wave PAW DFT in VASP 6.6.1, at 0 K with no vibrations. rev-vdW-DF2 relaxed the structures, and r²SCAN+rVV10, optB88-vdW and BEEF-vdW are single points on those. These calculations missed our marks against measured monolayers, as their changes of work function are off by 69 to 87%, mostly too negative, and their energies are unchecked. A second, harder search of 55 random layers found a packing over 0.1 eV lower for 3 of them, by up to 0.3 eV (16%). It moved their changes of work function, which depend strongly on the packing, by about 0.14 eV (12%) on average, and by up to 1.6 eV."], "members": [{"member": "R–COOH → RCOO* + ½ H₂", "rev-vdW-DF2": -1.94, "r²SCAN+rVV10": -2.01, "optB88-vdW": -1.89, "BEEF-vdW": -1.77}, {"member": "R–PO(OH)₂ → RPO₃H* + ½ H₂", "rev-vdW-DF2": -2.45, "r²SCAN+rVV10": -2.55, "optB88-vdW": -2.4, "BEEF-vdW": -2.27}, {"member": "R–SH → RS* + ½ H₂", "rev-vdW-DF2": -2.06, "r²SCAN+rVV10": -2.15, "optB88-vdW": -2.02, "BEEF-vdW": -1.88}], "agreement": {"margin": 0.3, "all methods": {"on_each_member's_sign": {"agree": 3, "disagree": 0}, "on_each_pair's_order": {"agree": 2, "disagree": 0, "too_close_to_tell": 1}}, "r²SCAN+rVV10 against rev-vdW-DF2": {"on_each_member's_sign": {"agree": 3, "disagree": 0}, "on_each_pair's_order": {"agree": 2, "disagree": 0, "too_close_to_tell": 1}, "mean_difference": -0.0867, "mean_absolute_difference_as_percent_of_the_mean_size": 4.0, "mean_absolute_difference_in_changes_between_members_as_percent_of_their_mean_size": 5.9}, "optB88-vdW against rev-vdW-DF2": {"on_each_member's_sign": {"agree": 3, "disagree": 0}, "on_each_pair's_order": {"agree": 2, "disagree": 0, "too_close_to_tell": 1}, "mean_difference": 0.0467, "mean_absolute_difference_as_percent_of_the_mean_size": 2.2, "mean_absolute_difference_in_changes_between_members_as_percent_of_their_mean_size": 2.0}, "BEEF-vdW against rev-vdW-DF2": {"on_each_member's_sign": {"agree": 3, "disagree": 0}, "on_each_pair's_order": {"agree": 2, "disagree": 0, "too_close_to_tell": 1}, "mean_difference": 0.177, "mean_absolute_difference_as_percent_of_the_mean_size": 8.2, "mean_absolute_difference_in_changes_between_members_as_percent_of_their_mean_size": 2.0}}}]}